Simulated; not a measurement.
{"formula": "Zn4MnS5", "space_group": "Cm", "property": "altermagnetism and spin splitting", "method": {"name": "r²SCAN", "program": "dft", "known_error": "Its classing of a given order agreed with a second analysis for all 137 antiferromagnets in our tests, so it is as sure as the calculated order and structure."}, "notes": ["These values belong to the calculated collinear order, which may well not be the real one, and another order would have others.", "The remaining notes are on the crystal's structure and ground state.", "r²SCAN can choose the wrong magnetic order, or give one to a crystal that really has none."], "caution": "The crystal's structure or ground state is in some doubt; see the notes after the results.", "structure": {"cell": {"a": 12.731, "b": 3.821, "c": 9.411, "beta": 119.36}, "sites": [["Zn", "2a", 0, 0, 0], ["Zn", "2a", 0.1998, 0, 0.7963], ["Zn", "2a", 0.403, 0, 0.606], ["Zn", "2a", 0.6042, 0, 0.4028], ["Mn", "2a", 0.8016, 0, 0.2006], ["S", "2a", 0.0068, 0, 0.2525], ["S", "2a", 0.1969, 0, 0.0427], ["S", "2a", 0.4002, 0, 0.8524], ["S", "2a", 0.6003, 0, 0.6488], ["S", "2a", 0.804, 0, 0.4582]], "relaxed_in": "r²SCAN", "starting_structure": "a guess, made by putting other elements into another crystal's structure, and relaxing or resizing it with learned potentials"}, "values": {"is_altermagnet": false, "largest_spin_moment_within_a_sphere_μB": 4.14}, "ground_state": {"method": "r²SCAN", "program": "dft", "energy_above_hull_meV_per_atom": 9, "magnetic_order": "antiferromagnetic"}, "notes_on_the_results": {"notes": ["In the calculated order, spins are opposed in all of the Mn–Mn pairs at 3.82 Å. The real crystal's pattern can be another.", "It isn't an altermagnet, since a translation takes one spin's atoms to the other's, which makes the two spins' bands the same at every k-point. None of the orders that were searched is one.", "The remaining notes are on the crystal's structure and ground state.", "Without a U, the gap in r²SCAN of a compound with moments on an open d shell can be several times too narrow."]}}